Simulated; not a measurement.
{"formula": "K2Ti2Sn2O7", "space_group": "P-3m1", "property": "Bader charges", "method": {"name": "r²SCAN, with Bader's analysis of the density", "program": "our DFT code", "known_error": "In our tests on over 100 crystals, our DFT code's and VASP's mean charges of an element differed by 0.01 e in the median, and by about 0.3 e at most, in perchlorates, where our DFT code's match a calculation with all the electrons."}, "notes": ["A Bader charge is not an oxidation state: in a salt it's usually smaller, and in an alloy it also counts how the atoms share the space.", "Our own script averages the atoms' charges, and gives any maximum of the density on a bond between two like atoms of a non-metal or metalloid to those atoms.", "The values leave out spin–orbit coupling.", "The remaining notes are on the crystal's structure and ground state.", "The gap in r²SCAN is typically 20 to 30% too narrow, by our tests."], "values": {"mean_charges_e": {"K": 0.87, "Ti": 2.23, "Sn": 1.33, "O": -1.27}, "mean_basin_volumes_Å3": {"K": 20.1, "Ti": 8.5, "Sn": 28.3, "O": 17.6}}, "structure": {"cell": {"a": 5.888, "c": 7.884}, "sites": [["K", "2d", "1/3", "2/3", 0.4079], ["Ti", "2c", 0, 0, 0.231], ["Sn", "2d", "1/3", "2/3", 0.857], ["O", "1a", 0, 0, 0], ["O", "6i", 0.1694, 0.8306, 0.6999]], "relaxed_in": "r²SCAN", "starting_structure": "a guess, made by putting other elements into another crystal's structure, and relaxing or resizing it with learned potentials"}, "ground_state": {"method": "r²SCAN", "program": "our DFT code", "energy_above_hull_meV_per_atom": 0, "magnetic_order": "none"}, "run_times": {"this_property": ["Our DFT code, r²SCAN single point with Bader charges (13 atoms, 240 k-points): 15 s on 4 vCPUs (AMD EPYC)."]}}